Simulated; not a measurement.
{"material": "Pm-3m Ti₃InN(100) on F-43m AgI(100)", "family": "metals on semiconductors and insulators", "design": {"substrate": "AgI", "film": "Ti3InN", "fit": 1}, "method": "One abrupt interface between two stoichiometric slabs in vacuum, at 0 K, with the film strained to the substrate. Indices are on the axes of each space group's standard setting. Each crystal was relaxed beforehand in r²SCAN+rVV10 in VASP. The learned potential PET-MAD ranked its faces and endings, and with D3 chose the arrangement, and but for magnetic metals and some other magnets set the film's thinning and inner displacements and each slab's far face, which DFT holds as they are. r²SCAN+rVV10 in our DFT code (PAW, 480 eV, dipole correction) relaxed up to 6 Å on each side of the interface, and the same atoms of each slab alone, for up to three pairs of endings. The values are those of the pair with the highest work of separation less the cost of its two cuts, which is the potential's less what the bare slabs gain in DFT. Band edges are those of the unstrained bulk crystals in HSE06, plus any spin–orbit shift from r²SCAN in VASP, lined up by the atoms' potentials in each slab's middle, and followed to the interface along any field there.", "check_against_measurements": {"summary": "The barriers were compared with published measurements on 249 pairs, whatever face was measured and with a pair's two barriers related by its measured gap, and were 0.45 eV off for electrons and 0.53 for holes (root mean square), with the largest misses on wide gaps. Their differences between two substrates under one metal beat predicting none, though for electrons only narrowly without the gaps of over 5 eV, but those between two metals on one substrate didn't: they were 0.44 eV off against 0.38, though 70% of those measured at 0.2 eV or more had the right sign. The works were compared with those of 62 pairs, mostly from liquid drops on ceramics or glass and then raised by 28% (the median by which the solid metals' calculated surface energies exceed their liquids' measured surface tensions), and were 0.76 J/m² too high on average, most of all on nitrides, SiC and diamond, and their differences were worse than predicting none (1.04 against 0.54 J/m²). The dipole is unchecked. Where two metals' barriers were calculated to differ by 0.65 eV or more, the measured difference was typically a third of that, so a ranking of metals is the calculation's, and may not hold in real contacts. The 25 electron barriers that were calculated at 0.6 eV or less, with 1.5 eV or more for holes, were 0.5 eV too low on average. About a fifth of the library was added after this comparison: most of its magnets, ordered alloys and semimetals, every crystal of over 24 atoms, and those with Pr, Nd or a noble gas. Eleven electron barriers with those metals, seven of them Cr's, were then 0.77 eV off, or 0.43 without Cr on BN, which was 2.2 eV too low. Three more were stopped unfinished.", "properties": {"electron barrier": {"bar": "missed, with an error in a change of substrate of 0.63 eV, against a bar of 0.40 and 1.31 for predicting no change", "least_change_taken_as_resolved": "0.65 eV"}, "hole barrier": {"bar": "missed, with an error in a change of substrate of 0.80 eV, against a bar of 0.40 and 1.71 for predicting no change", "least_change_taken_as_resolved": "0.8 eV"}}, "failed": {"a barrier's change between two metals on one substrate": "an error of 0.44 eV, against a bar of 0.40 and 0.38 for predicting no change", "work of separation": "an error in a change of 1.04 J/m², against a bar of 0.45 and 0.54 for predicting no change"}}, "known_limit": "Against measurements of liquid metals on crystals with a gap, this method's works of separation did worse than predicting no change. They are those of ideal, clean faces, and can be many times the measured ones, above all on diamond, SiC and nitrides. Our DFT code often warns that a k-mesh, which is shifted off Γ, lacks the crystal's symmetry. For 107 bulk crystals with that warning, the HSE06 gaps were within 0.1 eV of VASP's. Its effect on the slabs is untested.", "warnings": ["Nothing tests how far the two crystals would react in time, or whether this interface could be grown. Other faces, endings or oxygen contents can give very different values."], "caution": "Some of these results are doubtful; see the notes after them.", "substrate": {"formula": "AgI", "space_group": "F-43m", "lattice_lengths_A": [6.512, 6.512, 6.512], "face": "(100)", "cells_in_the_ending": 2, "outer_planes_before_relaxing": "Ag, I₂ at 1.6 Å", "on_the_relaxed_bare_face": "each element's outermost atom lies at a depth of 0.0 Å for I and 0.7 Å for Ag", "hse06_gap_eV": 2.28, "r2scan_rvv10_gap_without_spin_orbit_coupling_eV": 1.75, "spin_orbit_coupling_included": true, "bare_ionisation_energy_eV": 6.21, "bare_electron_affinity_eV": 3.93}, "film": {"formula": "Ti3InN", "space_group": "Pm-3m", "lattice_lengths_A": [4.179, 4.179, 4.179], "face": "(100)", "cells_in_the_ending": 1, "outer_planes_before_relaxing": "Ti₂N, TiIn at 2.1 Å", "on_the_relaxed_bare_face": "each element's outermost atom lies at a depth of 0.0 Å for N, 0.3 Å for Ti and 2.3 Å for In", "note": "The lattice lengths are the unstrained crystal's, and the bare levels the strained film's.", "bare_work_function_eV": 3.6}, "fit": "5 cells of Ti₃InN(100) on 4 of AgI(100), with [02-1] along [01-1], in 84.8 Å² and 123 atoms; the film is strained by −1.4% and −1.4% in the plane and +2.1% along its normal", "values": {"electron_barrier_eV": 0.45, "hole_barrier_eV": 1.83, "work_of_separation_J_per_m2": 1.4, "shortest_distance_across_A": 2.72, "interface_dipole_eV": -0.78}, "standard_errors": {}, "definitions": {"electron_barrier_eV": "The substrate's conduction edge less the Fermi level.", "hole_barrier_eV": "The Fermi level less the substrate's valence edge.", "work_of_separation_J_per_m2": "The energy to part the interface into two relaxed slabs, with the film still strained.", "shortest_distance_across_A": "The shortest distance between an atom of the substrate and one of the film.", "interface_dipole_eV": "How far joining raises the film's levels against the substrate's, from where a common vacuum level puts them."}, "search": ["the learned potential PET-MAD, with D3's dispersion, relaxed 32 placings of 4 pairs of endings, and has a work of separation of 1.73 J/m² for this one", "AgI(100) is made neutral by a partly filled outer plane, and ends, before relaxing and in 2 cells of its face, in Ag, I₂ at 1.6 Å", "Ti₃InN ends, before relaxing and in one cell of its face, in Ti₂N, TiIn at 2.1 Å"], "other_endings": ["in the same DFT with AgI ending in I, Ag₂ at 1.6 Å, which ranks 0.15 J/m² behind: electron barrier 1.07 eV, hole barrier 1.21 eV, dipole −1.63 eV and work of separation 1.38 J/m², with a bare ionisation energy of 6.44 eV for AgI and Ti–Ag nearest across (its joined cell's furthest atom, of Ag, moved 2.08 Å; less sure, for a rearranged joined cell, a rearranged bare slab, the start of a reaction or of mixing and a slab that may have changed form)", "in the same DFT with AgI ending in I, Ag₂ at 1.6 Å and Ti₃InN ending in TiIn, Ti₂N at 2.1 Å, which ranks 0.47 J/m² behind: electron barrier 1.45 eV, hole barrier 0.83 eV, dipole −1.22 eV and work of separation 1.03 J/m², with a bare ionisation energy of 6.44 eV for AgI, a bare work function of 4.39 eV for Ti₃InN and Ti–I nearest across (its joined cell's furthest atom, of I, moved 1.70 Å; less sure, for a rearranged joined cell, a rearranged bare slab, the start of a reaction or of mixing and a slab that may have changed form)"], "bonding": "shortest distance across 2.72 Å (Ti–Ag, the film's atom first); contacts within 1.17 times their covalent radii and 0.7 Å of both atoms' shortest: Ti–Ag 16.5 per nm² at 2.72–3.46 Å, Ti–I 14.1 per nm² at 2.84–2.95 Å", "structure": {"cell_A": [[0.0, 9.21, 0.0], [-9.21, 0.0, 0.0], [0.0, 0.0, 43.2]], "symbols": "Ag I I Ag Ag I I Ag Ag I I Ag Ag I I Ag Ag I I Ag Ag I I Ag Ag I I Ag Ag I I Ag Ag I I Ag Ag I I Ag Ag I I Ag Ag I I Ag Ti In Ti Ti N Ti In Ti Ti N Ti In Ti Ti N Ti In Ti Ti N Ti In Ti Ti N Ti In Ti Ti N Ti In Ti Ti N Ti In Ti Ti N Ti In Ti Ti N Ti In Ti Ti N Ti In Ti Ti N Ti In Ti Ti N Ti In Ti Ti N Ti In Ti Ti N Ti In Ti Ti N", "substrate_atoms": 48, "positions_from_the_learned_potential_A": [[-4.64, 4.94, 7.67], [-0.01, 6.92, 7.17], [-0.0, 2.93, 7.0], [-7.05, 2.16, 8.65], [-2.18, 2.17, 8.65], [-2.31, 4.55, 10.37], [-6.9, 4.55, 10.37], [-4.6, 4.6, 12.02], [0.0, 4.6, 12.02], [0.0, 6.91, 13.65], [0.0, 2.3, 13.65], [-2.3, 6.91, 15.28], [-2.3, 2.3, 15.28], [-2.3, 4.6, 16.9], [-6.91, 4.6, 16.9], [-4.6, 4.6, 18.53], [0.0, 4.6, 18.53], [-8.88, 6.88, 20.24], [-0.21, 2.17, 20.19], [-2.24, 5.99, 19.69], [-2.88, 1.36, 20.79], [-2.65, 4.23, 22.04], [-5.83, 5.76, 23.44], [-0.26, 3.82, 23.43], [-0.03, 0.34, 7.67], [-4.62, 2.31, 7.17], [-4.61, 7.53, 7.0], [-2.45, 6.77, 8.65], [-6.78, 6.78, 8.65], [-6.92, 9.15, 10.37], [-2.29, 9.16, 10.37], [0.0, 0.0, 12.02], [-4.6, 0.0, 12.02], [-4.6, 2.3, 13.65], [-4.6, 6.91, 13.65], [-6.91, 2.3, 15.28], [-6.91, 6.91, 15.28], [-6.91, 0.0, 16.9], [-2.3, 0.0, 16.9], [0.0, 0.0, 18.53], [-4.6, 0.0, 18.53], [-5.53, 2.39, 20.07], [-4.81, 7.03, 20.18], [-6.99, 2.94, 22.64], [-4.49, 8.98, 22.41], [-7.72, 9.2, 23.35], [-1.98, 7.5, 23.44], [-3.99, 2.17, 23.42], [-4.88, 8.45, 35.99], [-7.64, 0.16, 36.2], [-5.8, 1.08, 34.02], [-6.72, 7.53, 34.02], [-4.88, 8.45, 33.91], [-4.88, 8.45, 31.84], [-7.64, 0.16, 31.85], [-5.79, 1.08, 29.74], [-6.73, 7.53, 29.74], [-4.88, 8.44, 29.73], [-4.87, 8.5, 27.64], [-7.63, 0.17, 27.58], [-5.77, 1.11, 25.22], [-6.73, 7.53, 25.42], [-4.88, 8.5, 25.59], [-1.19, 1.08, 35.99], [-3.95, 2.0, 36.2], [-2.11, 2.93, 34.02], [-3.04, 0.16, 34.02], [-1.2, 1.08, 33.91], [-1.19, 1.08, 31.84], [-3.96, 2.0, 31.85], [-2.11, 2.92, 29.73], [-3.05, 0.17, 29.74], [-1.2, 1.08, 29.72], [-1.2, 1.09, 27.61], [-3.95, 2.01, 27.57], [-2.12, 2.96, 25.41], [-3.07, 0.22, 25.26], [-1.2, 1.14, 25.53], [-3.03, 4.76, 35.99], [-5.8, 5.68, 36.2], [-3.95, 6.61, 34.02], [-4.88, 3.84, 34.02], [-3.04, 4.76, 33.91], [-3.03, 4.77, 31.84], [-5.8, 5.69, 31.85], [-3.94, 6.61, 29.75], [-4.87, 3.84, 29.74], [-3.03, 4.77, 29.74], [-3.02, 4.77, 27.65], [-5.79, 5.69, 27.59], [-3.94, 6.66, 25.4], [-4.89, 3.9, 25.4], [-3.03, 4.79, 25.57], [-8.56, 6.61, 35.99], [-2.11, 7.53, 36.2], [-0.27, 8.45, 34.02], [-1.19, 5.68, 34.02], [-8.56, 6.61, 33.91], [-8.56, 6.61, 31.84], [-2.11, 7.53, 31.85], [-0.28, 8.46, 29.74], [-1.19, 5.69, 29.74], [-8.57, 6.62, 29.75], [-8.56, 6.6, 27.66], [-2.12, 7.55, 27.59], [-0.27, 8.46, 25.44], [-1.18, 5.69, 25.45], [-8.54, 6.56, 25.59], [-6.72, 2.92, 35.99], [-0.27, 3.84, 36.2], [-7.64, 4.77, 34.02], [-8.56, 2.0, 34.02], [-6.72, 2.92, 33.91], [-6.72, 2.92, 31.84], [-0.27, 3.85, 31.85], [-7.65, 4.78, 29.75], [-8.56, 2.0, 29.75], [-6.72, 2.93, 29.76], [-6.71, 2.9, 27.68], [-0.25, 3.84, 27.59], [-7.65, 4.7, 25.33], [-8.51, 1.98, 25.29], [-6.69, 2.9, 25.67]], "relaxed_positions_A": [[-4.64, 4.94, 7.67], [-0.01, 6.92, 7.17], [-0.0, 2.93, 7.0], [-7.05, 2.16, 8.65], [-2.18, 2.17, 8.65], [-2.31, 4.55, 10.37], [-6.9, 4.55, 10.37], [-4.6, 4.6, 12.02], [0.0, 4.6, 12.02], [0.0, 6.91, 13.65], [0.0, 2.3, 13.65], [-2.3, 6.91, 15.28], [-2.3, 2.3, 15.28], [-2.3, 4.6, 16.9], [-6.91, 4.6, 16.9], [-4.6, 4.6, 18.53], [0.0, 4.6, 18.53], [-8.87, 6.89, 20.16], [-0.23, 2.19, 20.12], [-2.25, 5.96, 19.76], [-2.85, 1.39, 20.97], [-2.63, 4.2, 22.07], [-5.87, 5.7, 23.4], [-0.22, 3.87, 23.48], [-0.03, 0.34, 7.67], [-4.62, 2.31, 7.17], [-4.61, 7.53, 7.0], [-2.45, 6.77, 8.65], [-6.78, 6.78, 8.65], [-6.92, 9.15, 10.37], [-2.29, 9.16, 10.37], [0.0, 0.0, 12.02], [-4.6, 0.0, 12.02], [-4.6, 2.3, 13.65], [-4.6, 6.91, 13.65], [-6.91, 2.3, 15.28], [-6.91, 6.91, 15.28], [-6.91, 0.0, 16.9], [-2.3, 0.0, 16.9], [0.0, 0.0, 18.53], [-4.6, 0.0, 18.53], [-5.53, 2.38, 20.03], [-4.79, 7.05, 20.17], [-6.85, 2.93, 22.78], [-4.44, 8.92, 22.47], [-7.66, 9.28, 23.31], [-1.93, 7.47, 23.4], [-4.03, 2.16, 23.48], [-4.87, 8.46, 36.09], [-7.64, 0.17, 36.3], [-5.79, 1.1, 34.12], [-6.72, 7.54, 34.12], [-4.88, 8.46, 34.01], [-4.87, 8.46, 31.94], [-7.64, 0.17, 31.94], [-5.79, 1.1, 29.78], [-6.72, 7.54, 29.79], [-4.88, 8.46, 29.82], [-4.87, 8.46, 27.66], [-7.62, 0.18, 27.6], [-5.75, 1.11, 25.29], [-6.71, 7.53, 25.42], [-4.86, 8.47, 25.57], [-1.19, 1.09, 36.09], [-3.95, 2.01, 36.3], [-2.11, 2.94, 34.12], [-3.04, 0.17, 34.12], [-1.19, 1.09, 34.01], [-1.19, 1.09, 31.94], [-3.95, 2.02, 31.94], [-2.11, 2.93, 29.77], [-3.03, 0.17, 29.78], [-1.19, 1.09, 29.82], [-1.17, 1.07, 27.65], [-3.95, 2.01, 27.6], [-2.14, 2.97, 25.5], [-3.0, 0.13, 25.33], [-1.2, 1.15, 25.47], [-3.03, 4.78, 36.09], [-5.79, 5.69, 36.3], [-3.95, 6.62, 34.12], [-4.88, 3.85, 34.12], [-3.04, 4.78, 34.01], [-3.03, 4.78, 31.94], [-5.8, 5.7, 31.94], [-3.95, 6.62, 29.79], [-4.87, 3.86, 29.79], [-3.03, 4.78, 29.83], [-3.07, 4.81, 27.69], [-5.8, 5.71, 27.63], [-3.94, 6.64, 25.39], [-4.93, 3.95, 25.47], [-3.02, 4.8, 25.54], [-8.56, 6.62, 36.09], [-2.11, 7.54, 36.3], [-0.27, 8.46, 34.12], [-1.19, 5.7, 34.12], [-8.56, 6.62, 34.01], [-8.56, 6.62, 31.94], [-2.11, 7.54, 31.94], [-0.27, 8.47, 29.79], [-1.19, 5.7, 29.79], [-8.56, 6.63, 29.84], [-8.54, 6.64, 27.7], [-2.11, 7.56, 27.62], [-0.22, 8.5, 25.44], [-1.2, 5.76, 25.55], [-8.55, 6.6, 25.58], [-6.72, 2.93, 36.09], [-0.27, 3.85, 36.3], [-7.64, 4.78, 34.12], [-8.56, 2.01, 34.12], [-6.72, 2.93, 34.01], [-6.72, 2.94, 31.94], [-0.27, 3.86, 31.94], [-7.64, 4.78, 29.8], [-8.56, 2.02, 29.78], [-6.72, 2.94, 29.84], [-6.72, 2.92, 27.7], [-0.27, 3.85, 27.63], [-7.67, 4.74, 25.42], [-8.52, 1.96, 25.36], [-6.71, 2.91, 25.64]], "largest_force_eV_per_A": 0.057}, "notes_on_the_results": {"warnings": ["AgI's bare levels, and so the dipole, are those of its partly filled plane, and may be far from a real surface's. So may the line-up, where the crystals hardly bond.", "The joined cell has rearranged, moving an atom of Ag in AgI by 3.3 Å, and another search could end elsewhere.", "The crystals have begun to react or mix, and the values include that. These atoms have lost at least half of their shortest bonds to their own crystal, and are bonded to the other: 2 Ag of AgI (from I to Ti) and 1 I of AgI (from Ag to Ti).", "Alone, the slab of AgI has rearranged, moving an atom of Ag by 2.3 Å. Its bare levels are that slab's, and the work is measured against it.", "In the joined cell, through much of the slab of AgI, some distances between neighbours have changed by about 1.1 Å beyond any strain, so it may no longer have the structure that is named."]}, "run_times": ["structure search with the learned potential PET-MAD and D3 (123 atoms): 335 s on 16 vCPUs (AMD EPYC).", "r²SCAN+rVV10 potentials and edges of a bulk crystal in our DFT code (2 atoms): 6 s on 16 vCPUs (AMD EPYC).", "HSE06 band edges of a bulk crystal in our DFT code (2 atoms): 8 s on 16 vCPUs (AMD EPYC).", "r²SCAN+rVV10 relaxation of a slab in our DFT code, 7 runs (48 to 123 atoms): 34 to 591 s each on 16 vCPUs (AMD EPYC).", "r²SCAN+rVV10 single point of a slab in our DFT code, 7 runs (48 to 123 atoms): 39 to 316 s each on 16 vCPUs (AMD EPYC)."]}